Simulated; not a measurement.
{"formula": "Zr6MnAg", "space_group": "I4/mmm", "property": "orbital make-up of the electronic states", "method": {"name": "r²SCAN, with Löwdin's projections of the states", "program": "our DFT code", "known_error": "In our tests on 61 crystals, our DFT code and VASP agreed within 0.05 eV on a centre and 1 point on a share nine times in ten, but another choice of orbitals often changes a share by 10 to 60% of itself, and typically moves a centre by 0.1 eV, or by 0.3 for an early metal's d and 0.7 for a metal's p."}, "notes": ["Our DFT code projects the states on free atoms' orbitals, made orthogonal by Löwdin's method, and our own script averages over energy, so counts and shares are approximate.", "A shell's centre is the mean energy of the middle 80% of its filled states, over all its element's atoms, and its marks are the means around their 10% and 90% points. Its count includes its share of the bonds, so a formally empty shell has one too.", "Energies are from the Fermi level, and states are counted down to −12 eV, or −17 for Zr 4d. A shell may have gaps between its marks, so its centre is a mean and needn't be a level. Weight in a distant band can pull a mark far out, and the centre too.", "Densities of states are of both spins, and are converged to about 5%, except beside narrow peaks and in dips. Those at the Fermi level are averaged over about 0.1 eV, so beside a steep edge they take in its tail.", "The rest of the states lies in shells that aren't named, such as most elements' outer s, or in no orbital, as between the atoms. Most metals' empty p shells aren't projected on, so their neighbours' counts and shares take in part of that weight.", "The remaining notes are on the crystal's structure and ground state.", "r²SCAN can give a metal moments that are too large, or that the real one lacks, and can choose the wrong order."], "caution": "The crystal's structure or ground state is in some doubt; see the notes after the results.", "structure": {"cell": {"a": 4.756, "c": 15.013}, "sites": [["Zr", "4e", 0, 0, 0.2468], ["Zr", "8g", 0, 0.5, 0.1147], ["Mn", "2a", 0, 0, 0], ["Ag", "2b", 0, 0, 0.5]], "relaxed_in": "r²SCAN", "starting_structure": "a guess, made by putting other elements into a known structure and scaling its cell"}, "values": {"filled_shells": {"Zr 4d": {"electrons_per_atom": 3.2, "centre_eV": -1.42, "lower_mark_eV": -3.3, "upper_mark_eV": -0.3}, "Mn 3d": {"electrons_per_atom": 5.6, "centre_eV": -2.6, "lower_mark_eV": -3.5, "upper_mark_eV": -0.6}, "Ag 4d": {"electrons_per_atom": 9.7, "centre_eV": -5.57, "lower_mark_eV": -5.7, "upper_mark_eV": -4.9}}, "states_at_the_fermi_level_per_eV_per_atom": 0.93, "mean_states_per_eV_per_atom_in_ranges_from_the_fermi_level": {"−1.5 to 0 eV": 1.11, "−0.3 to 0 eV": 1.01, "0 to 0.3 eV": 1.06, "0 to 1.5 eV": 1.1}, "shares_at_the_fermi_level_percent": {"Zr 4d": 72, "Mn 3d": 9, "Ag 4d": 1, "the rest": 18}, "states_at_the_fermi_level_per_eV_per_atom_of_its_element": {"Zr 4d": 0.89, "Mn 3d": 0.68, "Ag 4d": 0.048}}, "ground_state": {"method": "r²SCAN", "program": "our DFT code", "energy_above_hull_meV_per_atom": 106, "magnetic_order": "antiferromagnetic"}, "notes_on_the_results": {"notes": ["Within 1.5 eV of the Fermi level the density of states, per eV and atom and averaged over about 0.1 eV, is highest (1.52) at +0.45 eV. Within 1.5 eV of the Fermi level it is lowest (0.81) at +1.10 eV.", "The remaining notes are on the crystal's structure and ground state.", "Against the structure on which the magnetic orders were first compared, the lowest one's relaxation strains the crystal by up to 1.3%."]}, "run_times": {"this_property": ["Our DFT code, r²SCAN single point with density of states (16 atoms, 6×6×6 k-mesh, 1,210-point k-mesh for the density of states, spin-polarised): 81 s on 16 vCPUs (AMD EPYC)."]}}